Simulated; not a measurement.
{"formula": "Ca2VIr3", "space_group": "P6_3/mmc", "property": "orbital make-up of the electronic states", "method": {"name": "r²SCAN, with Löwdin's projections of the states", "program": "our DFT code", "known_error": "In our tests on 61 crystals, our DFT code and VASP agreed within 0.05 eV on a centre and 1 point on a share nine times in ten, but another choice of orbitals often changes a share by 10 to 60% of itself, and typically moves a centre by 0.1 eV, or by 0.3 for an early metal's d and 0.7 for a metal's p."}, "notes": ["Our DFT code projects the states on free atoms' orbitals, made orthogonal by Löwdin's method, and our own script averages over energy, so counts and shares are approximate.", "A shell's centre is the mean energy of the middle 80% of its filled states, over all its element's atoms, and its marks are the means around their 10% and 90% points. Its count includes its share of the bonds, so a formally empty shell has one too.", "Energies are from the Fermi level, and states are counted down to −12 eV, or −17 for V 3d. A shell may have gaps between its marks, so its centre is a mean and needn't be a level. Weight in a distant band can pull a mark far out, and the centre too.", "Densities of states are of both spins, and are converged to about 5%, except beside narrow peaks and in dips. Those at the Fermi level are averaged over about 0.1 eV, so beside a steep edge they take in its tail.", "The rest of the states lies in shells that aren't named, such as most elements' outer s, or in no orbital, as between the atoms. Most metals' empty p shells aren't projected on, so their neighbours' counts and shares take in part of that weight.", "The empty d shell of Ca is projected on for the shares, and not for the counts.", "The d shell of Ca is wide enough to take in part of the neighbours' states, so its weight at the Fermi level can be too high.", "These states are calculated without spin–orbit coupling, which would split Ir 5d."], "values": {"filled_shells": {"V 3d": {"electrons_per_atom": 3.9, "centre_eV": -2.15, "lower_mark_eV": -4.2, "upper_mark_eV": -0.2}, "Ir 5d": {"electrons_per_atom": 8.2, "centre_eV": -2.74, "lower_mark_eV": -4.5, "upper_mark_eV": -0.8}}, "states_at_the_fermi_level_per_eV_per_atom": 0.61, "mean_states_per_eV_per_atom_in_ranges_from_the_fermi_level": {"−1.5 to 0 eV": 0.9, "−0.3 to 0 eV": 0.81, "0 to 0.3 eV": 0.52, "0 to 1.5 eV": 0.67}, "shares_at_the_fermi_level_percent": {"Ir 5d": 38, "V 3d": 36, "Ca 3d": 11, "the rest": 16}, "states_at_the_fermi_level_per_eV_per_atom_of_its_element": {"Ca 3d": 0.19, "V 3d": 1.31, "Ir 5d": 0.46}}, "structure": {"cell": {"a": 5.537, "c": 7.915}, "sites": [["Ca", "4f", "1/3", "2/3", 0.0687], ["V", "2a", 0, 0, 0], ["Ir", "6h", 0.8303, 0.6606, 0.25]], "relaxed_in": "r²SCAN", "starting_structure": "a guess, made by putting other elements into another crystal's structure, and relaxing or resizing it with learned potentials"}, "ground_state": {"method": "r²SCAN", "program": "our DFT code", "energy_above_hull_meV_per_atom": 0, "magnetic_order": "none"}, "notes_on_the_results": {"notes": ["Within 1.5 eV of the Fermi level the density of states, per eV and atom and averaged over about 0.1 eV, is highest (1.03) at −0.65 eV. Within 1.5 eV of the Fermi level it is lowest (0.42) at +1.30 eV."]}, "run_times": {"this_property": ["Our DFT code, r²SCAN single point with density of states, 2 runs (12 atoms, 320 k-points, 1,764-point k-mesh for the density of states): 16 to 17 s each on 16 vCPUs (AMD EPYC).", "Of these, the runs added for the analysis of the shells (methods run: r²SCAN) used 4.3 vCPU-minutes.", "Of these, the runs added for the analysis of the Fermi level (methods run: r²SCAN) used 4.5 vCPU-minutes.", "A calculation may also rest on runs that weren't added for it."]}}